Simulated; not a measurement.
{"formula": "Rb2AsO3F", "space_group": "Pnma", "property": "orbital make-up of the electronic states", "method": {"name": "r²SCAN, with Löwdin's projections of the states", "program": "our DFT code", "known_error": "In our tests on 61 crystals, our DFT code and VASP agreed within 0.05 eV on a centre and 1 point on a share nine times in ten, but another choice of orbitals often changes a share by 10 to 60% of itself, and typically moves a centre by 0.1 eV, or by 0.3 for an early metal's d and 0.7 for a metal's p."}, "notes": ["Our DFT code projects the states on free atoms' orbitals, made orthogonal by Löwdin's method, and our own script averages over energy, so counts and shares are approximate.", "A shell's centre is the mean energy of the middle 80% of its filled states, over all its element's atoms, and its marks are the means around their 10% and 90% points. Its count includes its share of the bonds, so a formally empty shell has one too.", "What a shell has below the lowest energy that is counted, as in the 2s bands of N, O and F, is left out, so its count can be short.", "Energies are from the valence-band top, and states are counted down to −12 eV, or −17 for Rb 4p and As 4s. A shell may have gaps between its marks, so its centre is a mean and needn't be a level. Weight in a distant band can pull a mark far out, and the centre too.", "The shares of the highest filled and the lowest empty state are means over any states that are degenerate with them. Those within 0.3 eV can differ, since a flatter band nearby can outweigh that state.", "These states are calculated without spin–orbit coupling, which would split Rb 4p.", "The remaining notes are on the crystal's structure and ground state.", "The gap in r²SCAN is typically 20 to 30% too narrow, by our tests."], "caution": "Some of these results are doubtful; see the notes after them.", "structure": {"cell": {"a": 8.129, "b": 6.338, "c": 10.723}, "sites": [["Rb", "4c", 0.0137, 0.25, 0.2177], ["Rb", "4c", 0.1784, 0.25, 0.5709], ["As", "4c", 0.2387, 0.25, 0.9096], ["O", "4c", 0.3259, 0.25, 0.0497], ["O", "8d", 0.2404, 0.5287, 0.3292], ["F", "4c", 0.0215, 0.25, 0.9457]], "relaxed_in": "r²SCAN", "starting_structure": "a guess, made by putting other elements into another crystal's structure, and relaxing or resizing it with learned potentials"}, "values": {"filled_shells": {"Rb 4p": {"electrons_per_atom": 6.0, "centre_eV": -8.5, "lower_mark_eV": -9.0, "upper_mark_eV": -7.9}, "As 4s": {"electrons_per_atom": 0.5, "centre_eV": -7.52, "lower_mark_eV": -8.7, "upper_mark_eV": -5.0}, "As 4p": {"electrons_per_atom": 1.2, "centre_eV": -3.8, "lower_mark_eV": -5.9, "upper_mark_eV": -1.6}, "O 2p": {"electrons_per_atom": 5.0, "centre_eV": -1.4, "lower_mark_eV": -4.5, "upper_mark_eV": -0.3}, "F 2p": {"electrons_per_atom": 5.6, "centre_eV": -4.2, "lower_mark_eV": -6.8, "upper_mark_eV": -2.5}}, "shares_within_0.3_eV_of_the_valence_band_top_percent": {"O 2p": 98, "the rest": 2}, "shares_within_0.3_eV_of_the_conduction_band_bottom_percent": {"O 2p": 14, "As 4s": 9, "F 2p": 2, "the rest": 75}, "shares_of_the_highest_filled_state_percent": {"O 2p": 99, "the rest": 1}, "shares_of_the_lowest_empty_state_percent": {"O 2p": 12, "As 4s": 8, "F 2p": 2, "the rest": 78}}, "ground_state": {"method": "r²SCAN", "program": "our DFT code", "energy_above_hull_meV_per_atom": 0, "magnetic_order": "none"}, "notes_on_the_results": {"notes": ["The highest energy at which Rb 4p holds most of the states is −7.92 eV, and the next band begins 0.15 eV above that.", "The rest of the states lies in shells that aren't named, such as most elements' outer s, or in no orbital, as between the atoms. At the conduction-band bottom it is so large that the named shells are a poor description. Most metals' empty p shells aren't projected on, so their neighbours' counts and shares take in part of that weight."]}, "run_times": {"this_property": ["Our DFT code, r²SCAN single point with density of states (28 atoms, 36 k-points, 378-point k-mesh for the density of states): 67 s on 16 vCPUs (Intel Xeon)."]}}